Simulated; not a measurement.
{"formula": "Cs3AuTe2", "space_group": "R-3c", "property": "Bader charges", "method": {"name": "r²SCAN+rVV10, with Bader's analysis of the density", "program": "our DFT code", "known_error": "In our tests on over 100 crystals, our DFT code's and VASP's mean charges of an element differed by 0.01 e in the median, and by about 0.3 e at most, in perchlorates, where our DFT code's match a calculation with all the electrons."}, "notes": ["A Bader charge is not an oxidation state: in a salt it's usually smaller, and in an alloy it also counts how the atoms share the space.", "Our own script averages the atoms' charges, and gives any maximum of the density on a bond between two like atoms of a non-metal or metalloid to those atoms.", "The values leave out spin–orbit coupling.", "The remaining notes are on the crystal's structure and ground state.", "The gap in r²SCAN+rVV10 is typically 20 to 30% too narrow, by our tests.", "With spin–orbit coupling a gap in r²SCAN+rVV10 is usually too narrow, so it needn't be nearer the real one than the gap without."], "structure": {"cell": {"a": 10.362, "c": 19.61}, "sites": [["Cs", "18e", 0.2979, 0, 0.25], ["Au", "6b", 0, 0, 0], ["Te", "12c", 0, 0, 0.1325]], "relaxed_in": "r²SCAN+rVV10", "starting_structure": "a guess, made by putting other elements into another crystal's structure, and relaxing or resizing it with learned potentials"}, "values": {"mean_charges_e": {"Cs": 0.77, "Au": -0.48, "Te": -0.91}, "mean_basin_volumes_Å3": {"Cs": 43.7, "Au": 41.4, "Te": 56.2}}, "ground_state": {"method": "r²SCAN+rVV10", "program": "our DFT code", "energy_above_hull_meV_per_atom": 0, "magnetic_order": "none"}, "notes_on_the_results": {"notes": ["The basins leave out 6% of the cell, where the density is under 0.001 electrons per bohr³."]}, "run_times": {"this_property": ["Our DFT code, r²SCAN+rVV10 single point with Bader charges (12 atoms, 80 k-points): 24 s on 4 vCPUs (AMD EPYC)."]}}